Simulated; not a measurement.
{"material": "C2/m HgCdO₂(11-1) on P2₁/c SrNb₂O₆(011)", "family": "junctions of semiconductors and insulators", "design": {"substrate": "SrNb2O6", "film": "HgCdO2", "fit": 1}, "method": "One abrupt interface between two stoichiometric slabs in vacuum, at 0 K, with the film strained to the substrate. Indices are on the axes of each space group's standard setting. Each crystal was relaxed beforehand in r²SCAN+rVV10 in VASP. The learned potential PET-MAD ranked its faces and endings, and with D3 chose the arrangement, and but for magnetic metals and some other magnets set the film's thinning and inner displacements and each slab's far face, which DFT holds as they are. r²SCAN+rVV10 in our DFT code (PAW, 480 eV, dipole correction) relaxed up to 6 Å on each side of the interface, and the same atoms of each slab alone, for up to three pairs of endings. The values are those of the pair with the highest work of separation less the cost of its two cuts, which is the potential's less what the bare slabs gain in DFT. Band edges are those of the unstrained bulk crystals in HSE06, plus any spin–orbit shift from r²SCAN in VASP, lined up by the atoms' potentials in each slab's middle, and followed to the interface along any field there.", "check_against_measurements": {"summary": "The valence offsets were compared with published measurements on 103 pairs, whatever face was measured, and the conduction offsets on 40, many of them derived from measured gaps. They were 0.91 and 0.93 eV off (root mean square). Half of the valence offsets were within 0.38 eV, but 19 missed by over 1 eV, and the worst by 3.9 eV. Sorted afterwards, those with a face that is said to be made neutral by a partly filled plane, or with a warning of a field, did no better than predicting no change, and those with a gap of over 6 eV were about 1.2 eV off. The work and the dipole are unchecked. About a fifth of the library was added after this comparison: most of its magnets, ordered alloys and semimetals, every crystal of over 24 atoms, and those with Pr, Nd or a noble gas.", "properties": {"valence offset": {"bar": "missed, with a mean error in a change of 0.92 eV, against a bar of 0.35 and 1.76 for predicting no change", "least_change_taken_as_resolved": "0.95 eV"}, "conduction offset": {"bar": "missed, with a mean error in a change of 0.70 eV, against a bar of 0.35 and 1.42 for predicting no change", "least_change_taken_as_resolved": "0.95 eV"}}}, "known_limit": "Our DFT code often warns that a k-mesh, which is shifted off Γ, lacks the crystal's symmetry. For 107 bulk crystals with that warning, the HSE06 gaps were within 0.1 eV of VASP's. Its effect on the slabs is untested.", "warnings": ["Only those faces of SrNb₂O₆ that have small cells were tried, so it may have one of lower energy.", "Nothing tests how far the two crystals would react in time, or whether this interface could be grown. Other faces, endings or oxygen contents can give very different values."], "caution": "Some of these results are doubtful; see the notes after them.", "substrate": {"formula": "SrNb2O6", "space_group": "P2_1/c", "lattice_lengths_A": [7.688, 5.586, 11.003], "face": "(011)", "cells_in_the_ending": 1, "outer_planes_before_relaxing": "Sr, SrO₂ at 0.4 Å, O₃ at 1.2 Å, Nb₂O₅ at 1.6 Å (the cut goes through a plane of Sr₂, and leaves it partly filled, with Sr)", "on_the_relaxed_bare_face": "each element's outermost atom lies at a depth of 0.0 Å for O, 0.0 Å for Sr and 1.3 Å for Nb", "hse06_gap_eV": 4.51, "r2scan_rvv10_gap_without_spin_orbit_coupling_eV": 3.51, "spin_orbit_coupling_included": true, "bare_ionisation_energy_eV": 6.38, "bare_electron_affinity_eV": 1.87}, "film": {"formula": "HgCdO2", "space_group": "C2/m", "lattice_lengths_A": [6.019, 3.463, 6.466], "face": "(11-1)", "cells_in_the_ending": 1, "outer_planes_before_relaxing": "O, HgCd at 0.6 Å, O at 1.1 Å, O at 2.8 Å", "on_the_relaxed_bare_face": "each element's outermost atom lies at a depth of 0.0 Å for O, 0.4 Å for Hg and 0.5 Å for Cd", "note": "The lattice lengths are the unstrained crystal's, and the bare levels the strained film's.", "hse06_gap_eV": 1.85, "r2scan_rvv10_gap_without_spin_orbit_coupling_eV": 0.79, "spin_orbit_coupling_included": true, "bare_ionisation_energy_eV": 6.2, "bare_electron_affinity_eV": 4.35}, "fit": "4 cells of HgCdO₂(11-1) on 1 of SrNb₂O₆(011), with [101] along [100], in 94.9 Å² and 272 atoms; the film is strained by +4.5% and −1.4% in the plane and −0.4% along its normal", "values": {"valence_offset_eV": 0.49, "conduction_offset_eV": -2.17, "work_of_separation_J_per_m2": 0.76, "shortest_distance_across_A": 2.12, "interface_dipole_eV": 0.31, "alignment": "straddling (type I), with the lower conduction edge in HgCdO₂ and the higher valence edge in HgCdO₂"}, "standard_errors": {}, "definitions": {"valence_offset_eV": "The film's valence edge less the substrate's.", "conduction_offset_eV": "The film's conduction edge less the substrate's.", "work_of_separation_J_per_m2": "The energy to part the interface into two relaxed slabs, with the film still strained.", "shortest_distance_across_A": "The shortest distance between an atom of the substrate and one of the film.", "interface_dipole_eV": "How far joining raises the film's levels against the substrate's, from where a common vacuum level puts them."}, "search": ["the learned potential PET-MAD, with D3's dispersion, relaxed 32 placings of 2 pairs of endings, and has a work of separation of 0.77 J/m² for this one", "SrNb₂O₆ ends, before relaxing and in one cell of its face, in Sr, SrO₂ at 0.4 Å, O₃ at 1.2 Å, Nb₂O₅ at 1.6 Å (the cut goes through a plane of Sr₂, and leaves it partly filled, with Sr)", "HgCdO₂ ends, before relaxing and in one cell of its face, in O, HgCd at 0.6 Å, O at 1.1 Å, O at 2.8 Å"], "other_endings": ["in the same DFT with SrNb₂O₆ ending in another arrangement of the same planes, which ranks 0.04 J/m² behind: valence offset +0.46 eV, conduction offset −2.20 eV, dipole +0.43 eV and work of separation 0.76 J/m², with a bare ionisation energy of 6.23 eV for SrNb₂O₆ and O–Nb nearest across (its joined cell's furthest atom, of O, moved 0.79 Å)"], "bonding": "shortest distance across 2.12 Å (O–Nb, the film's atom first); contacts within 1.17 times their covalent radii and 0.7 Å of both atoms' shortest: O–Nb 1.1 per nm² at 2.12 Å, Cd–O 1.1 per nm² at 2.24 Å, O–Sr 3.2 per nm² at 2.50–2.77 Å, Hg–Sr 1.1 per nm² at 3.23 Å", "structure": {"cell_A": [[7.688, 0.0, 0.0], [0.068, 12.339, 0.0], [0.0, 0.0, 56.0]], "symbols": "Sr O Sr O O O O O O O Nb Nb O O Nb O Nb O O Nb O Nb O O Nb Nb O O O O O O O Sr O Sr Sr O Sr O O O O O O O Nb Nb O O Nb O Nb O O Nb O Nb O O Nb Nb O O O O O O O Sr O Sr Sr O Sr O O O O O O O Nb Nb O O Nb O Nb O O Nb O Nb O O Nb Nb O O O O O O O Sr O Sr Sr O Sr O O O O O O O Nb Nb O O Nb O Nb O O Nb O Nb O O Nb Nb O O O O O O O Sr O Sr O Hg Cd O O Hg Cd O O Hg Cd O O Hg Cd O O Hg Cd O O Hg Cd O O Hg Cd O O Hg Cd O O Hg Cd O O Hg Cd O O Hg Cd O O Hg Cd O O Hg Cd O O Hg Cd O O Hg Cd O O Hg Cd O O Hg Cd O O Hg Cd O O Hg Cd O O Hg Cd O O Hg Cd O O Hg Cd O O Hg Cd O O Hg Cd O O Hg Cd O O Hg Cd O O Hg Cd O O Hg Cd O O Hg Cd O O Hg Cd O O Hg Cd O O Hg Cd O", "substrate_atoms": 144, "positions_from_the_learned_potential_A": [[1.99, 1.76, 7.3], [3.6, 5.96, 7.29], [2.03, 7.79, 7.53], [0.42, 5.97, 7.29], [2.04, 10.53, 7.78], [3.7, 3.14, 8.16], [0.28, 3.14, 8.16], [4.09, 8.83, 8.48], [7.66, 8.84, 8.46], [5.85, 4.94, 8.82], [3.83, 10.87, 8.57], [0.08, 10.88, 8.57], [0.35, 0.37, 8.39], [3.62, 0.39, 8.43], [0.11, 4.96, 8.71], [5.86, 10.97, 8.34], [3.9, 4.95, 8.72], [5.85, 1.67, 9.44], [2.0, 5.09, 9.42], [4.05, 1.98, 9.92], [2.01, 8.25, 10.09], [0.03, 1.98, 9.95], [4.23, 6.47, 10.25], [7.48, 6.47, 10.24], [0.08, 8.26, 10.32], [4.04, 8.27, 10.33], [1.98, 1.92, 10.01], [0.31, 10.64, 10.35], [3.67, 10.63, 10.36], [7.54, 3.65, 10.71], [4.16, 3.65, 10.7], [5.86, 8.83, 10.69], [7.41, 0.94, 11.53], [5.85, 11.29, 11.59], [4.22, 0.96, 11.54], [5.85, 5.15, 11.82], [2.0, 4.28, 11.86], [3.57, 8.56, 12.27], [2.01, 10.66, 12.29], [0.43, 8.57, 12.28], [1.95, 0.75, 13.03], [3.65, 5.72, 13.16], [0.33, 5.72, 13.16], [4.2, 11.38, 13.41], [7.53, 11.38, 13.42], [5.83, 7.37, 13.48], [3.71, 1.16, 13.5], [7.64, 1.19, 13.52], [0.43, 3.02, 13.61], [3.5, 3.03, 13.64], [7.68, 7.5, 13.8], [5.8, 1.37, 13.81], [3.75, 7.51, 13.84], [5.84, 4.39, 14.31], [1.98, 7.64, 14.45], [4.08, 4.53, 14.92], [2.03, 10.66, 14.95], [0.15, 4.53, 14.96], [4.32, 9.01, 15.12], [7.39, 9.01, 15.15], [0.18, 10.84, 15.23], [4.11, 10.87, 15.26], [1.99, 4.66, 15.28], [0.3, 0.66, 15.34], [3.62, 0.66, 15.34], [7.49, 6.31, 15.6], [4.17, 6.32, 15.6], [5.88, 11.28, 15.73], [7.36, 3.52, 16.49], [5.8, 1.4, 16.5], [4.29, 3.55, 16.51], [5.84, 7.75, 16.85], [1.99, 6.81, 16.89], [3.54, 11.02, 17.23], [1.95, 0.82, 17.24], [0.46, 11.04, 17.25], [1.95, 3.28, 18.01], [3.65, 8.24, 18.14], [0.33, 8.25, 18.14], [4.14, 1.57, 18.4], [7.46, 1.57, 18.4], [5.83, 9.9, 18.46], [3.71, 3.69, 18.48], [7.64, 3.72, 18.51], [0.43, 5.55, 18.59], [3.5, 5.56, 18.62], [7.68, 10.03, 18.78], [5.8, 3.9, 18.79], [3.75, 10.04, 18.82], [5.84, 6.92, 19.3], [1.98, 10.17, 19.43], [4.08, 7.06, 19.9], [1.96, 0.85, 19.93], [0.15, 7.06, 19.94], [4.32, 11.53, 20.1], [7.39, 11.54, 20.13], [0.11, 1.03, 20.22], [4.04, 1.06, 20.24], [1.99, 7.19, 20.26], [0.3, 3.19, 20.32], [3.62, 3.19, 20.33], [7.49, 8.84, 20.58], [4.17, 8.85, 20.58], [5.81, 1.47, 20.71], [7.39, 5.99, 21.43], [5.77, 3.9, 21.5], [4.25, 5.99, 21.44], [5.84, 10.25, 21.91], [2.01, 9.37, 21.93], [3.54, 1.25, 22.2], [1.99, 3.28, 22.21], [0.36, 1.28, 22.19], [1.95, 5.75, 22.99], [3.7, 10.87, 23.09], [0.33, 10.87, 23.01], [4.08, 4.03, 23.53], [7.45, 3.98, 23.35], [5.78, 0.25, 23.68], [3.78, 6.24, 23.45], [0.06, 6.31, 23.4], [0.35, 8.12, 23.5], [3.61, 8.08, 23.55], [0.19, 0.22, 23.78], [5.82, 6.32, 23.6], [3.86, 0.24, 23.8], [5.81, 9.44, 24.38], [1.97, 0.52, 24.29], [3.91, 9.61, 25.05], [1.88, 3.58, 25.4], [7.72, 9.6, 25.0], [4.14, 1.87, 25.26], [7.44, 1.83, 25.17], [7.6, 3.69, 25.14], [3.81, 3.7, 25.4], [2.0, 9.61, 24.98], [0.23, 5.75, 25.22], [3.71, 5.82, 25.28], [7.61, 11.41, 25.5], [4.14, 11.4, 25.61], [5.91, 4.06, 26.01], [7.4, 8.66, 26.49], [5.8, 6.76, 26.12], [4.16, 8.6, 26.56], [5.87, 0.5, 26.43], [3.33, 11.79, 48.71], [6.96, 9.57, 48.35], [3.21, 9.61, 48.24], [1.01, 10.43, 47.94], [3.39, 9.73, 45.98], [5.11, 10.56, 45.52], [1.25, 10.55, 45.6], [1.05, 8.3, 45.06], [1.63, 10.71, 43.36], [3.28, 11.62, 42.78], [1.34, 8.54, 42.78], [6.84, 9.45, 42.21], [1.74, 8.66, 40.54], [3.39, 9.58, 39.96], [7.23, 9.58, 39.96], [5.04, 10.5, 39.39], [7.63, 9.71, 37.71], [1.6, 10.62, 37.14], [5.44, 10.62, 37.14], [3.25, 11.54, 36.57], [0.05, 7.66, 34.89], [1.71, 8.58, 34.32], [3.64, 11.66, 34.32], [3.36, 9.5, 33.74], [3.96, 11.88, 32.05], [7.51, 9.61, 31.62], [3.64, 9.58, 31.53], [1.53, 10.5, 31.2], [3.81, 9.94, 29.32], [7.45, 7.43, 28.82], [1.59, 10.53, 28.91], [7.31, 11.54, 28.44], [1.35, 2.53, 48.71], [4.99, 0.32, 48.35], [1.24, 0.36, 48.24], [6.73, 1.18, 47.94], [1.41, 0.47, 45.98], [3.14, 1.3, 45.52], [6.97, 1.3, 45.6], [6.83, 11.39, 45.06], [7.34, 1.45, 43.36], [1.31, 2.37, 42.78], [7.12, 11.62, 42.78], [4.87, 0.2, 42.21], [7.52, 11.75, 40.54], [1.42, 0.32, 39.96], [5.26, 0.32, 39.96], [3.07, 1.24, 39.39], [5.66, 0.45, 37.71], [7.31, 1.37, 37.14], [3.46, 1.37, 37.14], [1.28, 2.28, 36.57], [5.83, 10.75, 34.89], [7.49, 11.66, 34.32], [1.67, 2.41, 34.32], [1.39, 0.24, 33.74], [2.02, 2.69, 32.01], [5.61, 0.41, 31.68], [1.79, 0.38, 31.58], [7.34, 1.29, 31.3], [1.95, 0.45, 29.26], [5.59, 10.67, 28.9], [7.6, 1.32, 29.11], [5.54, 1.9, 28.47], [7.14, 5.62, 48.71], [3.08, 3.4, 48.35], [7.02, 3.44, 48.24], [4.82, 4.26, 47.94], [7.2, 3.56, 45.98], [1.23, 4.39, 45.52], [5.07, 4.38, 45.6], [4.86, 2.13, 45.06], [5.44, 4.54, 43.36], [7.09, 5.45, 42.78], [5.15, 2.37, 42.78], [2.96, 3.28, 42.21], [5.55, 2.49, 40.54], [7.2, 3.41, 39.96], [3.35, 3.41, 39.96], [1.17, 4.33, 39.39], [3.75, 3.54, 37.71], [5.41, 4.45, 37.14], [1.56, 4.45, 37.14], [7.06, 5.37, 36.57], [3.86, 1.49, 34.89], [5.52, 2.41, 34.32], [7.45, 5.49, 34.32], [7.17, 3.33, 33.74], [0.07, 5.79, 31.98], [3.72, 3.5, 31.46], [7.58, 3.56, 31.51], [5.43, 4.3, 30.86], [0.14, 3.61, 29.12], [3.74, 1.2, 28.89], [5.66, 4.19, 28.59], [3.69, 4.09, 27.45], [5.23, 8.7, 48.71], [1.18, 6.49, 48.35], [5.12, 6.53, 48.24], [2.92, 7.35, 47.94], [5.29, 6.64, 45.98], [7.01, 7.47, 45.52], [3.16, 7.47, 45.6], [2.95, 5.22, 45.06], [3.53, 7.62, 43.36], [5.19, 8.54, 42.78], [3.24, 5.45, 42.78], [1.06, 6.37, 42.21], [3.64, 5.58, 40.54], [5.3, 6.49, 39.96], [1.45, 6.49, 39.96], [6.95, 7.41, 39.39], [1.85, 6.62, 37.71], [3.5, 7.54, 37.14], [7.34, 7.54, 37.14], [5.15, 8.45, 36.57], [1.96, 4.58, 34.89], [3.61, 5.49, 34.32], [5.55, 8.58, 34.32], [5.26, 6.41, 33.74], [5.79, 8.73, 32.0], [1.81, 6.55, 31.4], [5.6, 6.5, 31.48], [3.58, 7.27, 30.87], [5.65, 6.52, 28.63], [1.91, 3.96, 28.3], [3.66, 7.8, 28.65], [1.52, 8.3, 29.05]], "relaxed_positions_A": [[1.99, 1.76, 7.3], [3.6, 5.96, 7.29], [2.03, 7.79, 7.53], [0.42, 5.97, 7.29], [2.04, 10.53, 7.78], [3.7, 3.14, 8.16], [0.28, 3.14, 8.16], [4.09, 8.83, 8.48], [7.66, 8.84, 8.46], [5.85, 4.94, 8.82], [3.83, 10.87, 8.57], [0.08, 10.88, 8.57], [0.35, 0.37, 8.39], [3.62, 0.39, 8.43], [0.11, 4.96, 8.71], [5.86, 10.97, 8.34], [3.9, 4.95, 8.72], [5.85, 1.67, 9.44], [2.0, 5.09, 9.42], [4.05, 1.98, 9.92], [2.01, 8.25, 10.09], [0.03, 1.98, 9.95], [4.23, 6.47, 10.25], [7.48, 6.47, 10.24], [0.08, 8.26, 10.32], [4.04, 8.27, 10.33], [1.98, 1.92, 10.01], [0.31, 10.64, 10.35], [3.67, 10.63, 10.36], [7.54, 3.65, 10.71], [4.16, 3.65, 10.7], [5.86, 8.83, 10.69], [7.41, 0.94, 11.53], [5.85, 11.29, 11.59], [4.22, 0.96, 11.54], [5.85, 5.15, 11.82], [2.0, 4.28, 11.86], [3.57, 8.56, 12.27], [2.01, 10.66, 12.29], [0.43, 8.57, 12.28], [1.95, 0.75, 13.03], [3.65, 5.72, 13.16], [0.33, 5.72, 13.16], [4.2, 11.38, 13.41], [7.53, 11.38, 13.42], [5.83, 7.37, 13.48], [3.71, 1.16, 13.5], [7.64, 1.19, 13.52], [0.43, 3.02, 13.61], [3.5, 3.03, 13.64], [7.68, 7.5, 13.8], [5.8, 1.37, 13.81], [3.75, 7.51, 13.84], [5.84, 4.39, 14.31], [1.98, 7.64, 14.45], [4.08, 4.53, 14.92], [2.03, 10.66, 14.95], [0.15, 4.53, 14.96], [4.32, 9.01, 15.12], [7.39, 9.01, 15.15], [0.18, 10.84, 15.23], [4.11, 10.87, 15.26], [1.99, 4.66, 15.28], [0.3, 0.66, 15.34], [3.62, 0.66, 15.34], [7.49, 6.31, 15.6], [4.17, 6.32, 15.6], [5.88, 11.28, 15.73], [7.36, 3.52, 16.49], [5.8, 1.4, 16.5], [4.29, 3.55, 16.51], [5.84, 7.75, 16.85], [1.99, 6.81, 16.89], [3.54, 11.02, 17.23], [1.95, 0.82, 17.24], [0.46, 11.04, 17.25], [1.95, 3.28, 18.01], [3.65, 8.24, 18.14], [0.33, 8.25, 18.14], [4.14, 1.57, 18.4], [7.46, 1.57, 18.4], [5.83, 9.9, 18.46], [3.71, 3.69, 18.48], [7.64, 3.72, 18.51], [0.43, 5.55, 18.59], [3.5, 5.56, 18.62], [7.68, 10.03, 18.78], [5.8, 3.9, 18.79], [3.75, 10.04, 18.82], [5.84, 6.92, 19.3], [1.98, 10.17, 19.43], [4.08, 7.06, 19.9], [1.96, 0.85, 19.93], [0.15, 7.06, 19.94], [4.32, 11.53, 20.1], [7.39, 11.54, 20.13], [0.11, 1.03, 20.22], [4.04, 1.06, 20.24], [1.99, 7.19, 20.26], [0.3, 3.19, 20.32], [3.62, 3.19, 20.33], [7.49, 8.84, 20.58], [4.17, 8.85, 20.58], [5.81, 1.47, 20.71], [7.38, 6.0, 21.45], [5.78, 3.91, 21.49], [4.25, 6.0, 21.46], [5.83, 10.25, 21.91], [2.0, 9.39, 21.92], [3.54, 1.25, 22.22], [1.99, 3.31, 22.17], [0.38, 1.28, 22.2], [1.95, 5.77, 23.0], [3.69, 10.87, 23.14], [0.31, 10.86, 23.03], [4.07, 4.03, 23.54], [7.48, 3.99, 23.36], [5.8, 0.25, 23.7], [3.79, 6.26, 23.44], [0.07, 6.31, 23.41], [0.35, 8.11, 23.52], [3.61, 8.09, 23.56], [0.1, 0.23, 23.77], [5.82, 6.31, 23.62], [3.76, 0.27, 23.83], [5.81, 9.44, 24.4], [1.94, 0.52, 24.32], [3.92, 9.63, 25.06], [1.88, 3.58, 25.47], [7.73, 9.61, 25.03], [4.14, 1.88, 25.25], [7.44, 1.85, 25.17], [7.62, 3.71, 25.16], [3.83, 3.72, 25.4], [1.99, 9.61, 25.01], [0.22, 5.75, 25.25], [3.71, 5.82, 25.29], [7.61, 11.42, 25.53], [4.13, 11.41, 25.65], [5.9, 4.07, 26.04], [7.4, 8.67, 26.53], [5.8, 6.78, 26.1], [4.16, 8.6, 26.57], [5.86, 0.51, 26.4], [3.3, 11.78, 48.64], [6.94, 9.56, 48.28], [3.19, 9.61, 48.17], [0.99, 10.42, 47.87], [3.36, 9.72, 45.91], [5.09, 10.55, 45.45], [1.23, 10.55, 45.53], [1.02, 8.3, 44.99], [1.6, 10.7, 43.29], [3.26, 11.61, 42.71], [1.32, 8.53, 42.71], [6.82, 9.45, 42.14], [1.71, 8.66, 40.47], [3.37, 9.57, 39.89], [7.21, 9.57, 39.89], [5.02, 10.49, 39.32], [7.61, 9.7, 37.64], [1.57, 10.61, 37.07], [5.42, 10.62, 37.07], [3.23, 11.53, 36.5], [0.03, 7.66, 34.82], [1.68, 8.57, 34.25], [3.62, 11.66, 34.25], [3.34, 9.49, 33.67], [3.94, 11.88, 32.0], [7.5, 9.62, 31.54], [3.63, 9.58, 31.46], [1.52, 10.51, 31.15], [3.78, 9.95, 29.26], [7.45, 7.45, 28.8], [1.58, 10.54, 28.83], [7.29, 11.53, 28.42], [1.33, 2.53, 48.64], [4.97, 0.31, 48.28], [1.22, 0.35, 48.17], [6.71, 1.17, 47.87], [1.39, 0.47, 45.91], [3.11, 1.29, 45.45], [6.95, 1.29, 45.53], [6.81, 11.38, 44.99], [7.32, 1.44, 43.29], [1.29, 2.36, 42.71], [7.1, 11.62, 42.71], [4.84, 0.19, 42.14], [7.5, 11.74, 40.47], [1.4, 0.32, 39.89], [5.24, 0.32, 39.89], [3.05, 1.23, 39.32], [5.63, 0.44, 37.64], [7.29, 1.36, 37.07], [3.44, 1.36, 37.07], [1.25, 2.28, 36.5], [5.81, 10.74, 34.82], [7.47, 11.66, 34.25], [1.65, 2.4, 34.25], [1.36, 0.23, 33.67], [2.0, 2.69, 31.96], [5.59, 0.41, 31.61], [1.78, 0.39, 31.51], [7.32, 1.29, 31.25], [1.93, 0.46, 29.21], [5.57, 10.65, 28.83], [7.59, 1.32, 29.05], [5.53, 1.9, 28.45], [7.12, 5.61, 48.64], [3.06, 3.39, 48.28], [7.0, 3.44, 48.17], [4.8, 4.25, 47.87], [7.18, 3.55, 45.91], [1.21, 4.38, 45.45], [5.04, 4.38, 45.53], [4.83, 2.13, 44.99], [5.41, 4.53, 43.29], [7.07, 5.44, 42.71], [5.13, 2.36, 42.71], [2.94, 3.28, 42.14], [5.52, 2.49, 40.47], [7.18, 3.4, 39.89], [3.33, 3.4, 39.89], [1.14, 4.32, 39.32], [3.73, 3.53, 37.64], [5.38, 4.44, 37.07], [1.54, 4.45, 37.07], [7.04, 5.36, 36.5], [3.84, 1.49, 34.82], [5.49, 2.4, 34.25], [7.43, 5.49, 34.25], [7.15, 3.32, 33.67], [0.05, 5.79, 31.94], [3.71, 3.51, 31.41], [7.57, 3.56, 31.45], [5.43, 4.3, 30.82], [0.13, 3.61, 29.1], [3.71, 1.22, 28.83], [5.68, 4.21, 28.54], [3.7, 4.13, 27.48], [5.21, 8.7, 48.64], [1.16, 6.48, 48.28], [5.09, 6.52, 48.17], [2.9, 7.34, 47.87], [5.27, 6.64, 45.91], [6.99, 7.46, 45.45], [3.14, 7.46, 45.53], [2.93, 5.21, 44.99], [3.51, 7.61, 43.29], [5.16, 8.53, 42.71], [3.22, 5.45, 42.71], [1.03, 6.36, 42.14], [3.62, 5.57, 40.47], [5.27, 6.49, 39.89], [1.43, 6.49, 39.89], [6.93, 7.4, 39.32], [1.82, 6.61, 37.64], [3.48, 7.53, 37.07], [7.32, 7.53, 37.07], [5.13, 8.45, 36.5], [1.93, 4.57, 34.82], [3.59, 5.49, 34.25], [5.53, 8.57, 34.25], [5.24, 6.4, 33.67], [5.77, 8.73, 31.93], [1.79, 6.55, 31.34], [5.6, 6.51, 31.38], [3.57, 7.27, 30.82], [5.65, 6.53, 28.65], [1.9, 3.98, 28.3], [3.64, 7.79, 28.59], [1.52, 8.31, 29.05]], "largest_force_eV_per_A": 0.035}, "notes_on_the_results": {"warnings": ["SrNb₂O₆'s bare levels, and so the dipole, are those of its partly filled plane, and may be far from a real surface's. So may the line-up, where the crystals hardly bond.", "The joined cell has rearranged, moving an atom of O in HgCdO₂ by 1.4 Å, and another search could end elsewhere."]}, "run_times": ["structure search with the learned potential PET-MAD and D3 (272 atoms): 1,162 s on 16 vCPUs (AMD EPYC).", "r²SCAN+rVV10 potentials and edges of a bulk crystal in our DFT code, 2 runs (4 to 36 atoms): 4 to 17 s each on 16 vCPUs (AMD EPYC).", "HSE06 band edges of a bulk crystal in our DFT code (36 atoms): 12 s on 60 vCPUs (AMD EPYC).", "HSE06 band edges of a bulk crystal in our DFT code (4 atoms): 6 s on 16 vCPUs (AMD EPYC).", "r²SCAN+rVV10 relaxation of a slab in our DFT code, 5 runs (128 to 272 atoms): 104 to 1,745 s each on 16 vCPUs (AMD EPYC, Intel Xeon).", "r²SCAN+rVV10 single point of a slab in our DFT code, 2 runs (272 atoms): 241 to 389 s each on 60 vCPUs (AMD EPYC, Intel Xeon).", "r²SCAN+rVV10 single point of a slab in our DFT code, 3 runs (128 to 144 atoms): 152 to 261 s each on 16 vCPUs (AMD EPYC, Intel Xeon)."]}